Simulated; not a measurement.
{"series": "The midpoint of the slip by 1/3[1 -1 0 0] on (0 0 0 1) in hcp Ti(1−x)Zr(x)", "what_changes": "the composition", "about": "These values are gathered from the members' own records, and the series may have further members that aren't given here. A pair of members is compared in the methods that have both. The methods disagree on it if two put it in opposite orders, each by more than any stated margin, and it's otherwise too close to tell if one is within that margin. Signs are counted likewise. A percentage is null where the mean size is within the margin. Agreement between methods doesn't show that they're right.", "quantities": [{"quantity": "the fault's energy, in mJ/m²", "methods_and_checks": ["r²SCAN relaxed a member in the DFT code, with plane waves and PAW, and any other functional is a single point on that structure, scaled to its own volume but for HSE06 and TASK. The energy of slip hasn't been checked against measurements."], "members": [{"member": "x = 0", "note": "For 1 of the structures r²SCAN's search found a state with moments on most atoms of an element, of up to 0.5 μB, and up to 2.9 meV an atom lower. The host isn't a magnet, so that was taken as the functional's error, and the state without spin is given.", "r2SCAN": 427.0, "PBEsol": 342.0, "RPBE": 351.0}, {"member": "x = 0.5", "note": "Its 3 quasirandom cells span 8.3 mJ/m². For 18 of the structures r²SCAN's search found a state with moments on most atoms of an element, of up to 1.0 μB, and up to 1.7 meV an atom lower. The host isn't a magnet, so that was taken as the functional's error, and the state without spin is given.", "r2SCAN": 282.0, "PBEsol": 223.0, "RPBE": 243.0}], "agreement": {"margin": 3.0, "all methods": {"on_each_member's_sign": {"agree": 2, "disagree": 0}, "on_each_pair's_order": {"agree": 1, "disagree": 0}}, "PBEsol against r2SCAN": {"on_each_member's_sign": {"agree": 2, "disagree": 0}, "on_each_pair's_order": {"agree": 1, "disagree": 0}, "mean_difference": -72.0, "mean_absolute_difference_as_percent_of_the_mean_size": 20.3, "mean_absolute_difference_in_changes_between_members_as_percent_of_their_mean_size": 17.9}, "RPBE against r2SCAN": {"on_each_member's_sign": {"agree": 2, "disagree": 0}, "on_each_pair's_order": {"agree": 1, "disagree": 0}, "mean_difference": -57.5, "mean_absolute_difference_as_percent_of_the_mean_size": 16.2, "mean_absolute_difference_in_changes_between_members_as_percent_of_their_mean_size": 25.5}}}]}